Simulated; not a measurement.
{"property": "ideal shear strength", "host": "NiAl", "host_structure": "B2", "load": "shear on (1 1 2) along [1 1 -1]", "series": ["Ideal strengths of B2 NiAl", "The ideal strength of B2 crystals in shear on (1 1 2) along [1 1 -1]"], "definition": "The crystal's (1 1 2) planes, whose normal is z, are sheared evenly towards [1 1 -1], which is x, with its atoms and the other five stresses relaxed. The ideal strength is the first peak of the true stress against the engineering strain, along a path that keeps the cell's periodicity and the symmetry that the load leaves. It is an upper bound for a crystal with no defects, and real ones usually fail far below it.", "method": "r²SCAN, PBEsol and RPBE each relaxed the crystal and followed its own path, in VASP 6.6.1 (a patched build), in a cell of 2 atoms with 6,750 k-points and Methfessel–Paxton smearing of 0.2 eV. All values are from plane waves to 600 eV and the PAW datasets Ni_sv_GW and Al. Stresses were corrected for the basis's Pulay stress. An optimiser of ours relaxed whatever the load's symmetry leaves free, until what was left should change the stress by about 1% or 0.02 GPa, though a point, even the peak, can be some 6% high where the crystal is about to give way. The highest point was then nudged, within that symmetry, and relaxed again more tightly. A fall of under 2% or 0.12 GPa isn't counted as a peak. The peak is the highest calculated point, so its strain can be off by half a step, and its stress can be about 2% low. The runs had no spin, and at the highest stress a start from parallel moments found no lower state. r²SCAN's path was tested near its highest stress, and further back if it was unstable there. The test took the phonons by finite displacements (Phonopy), at the 16 wavevectors of a supercell of 32 atoms with 192 k-points, and long waves in every direction from the elastic constants under that stress. It misses instabilities at other wavevectors, and any that has healed by that strain. Wavevectors are in the conventional cell's reciprocal vectors. There is no spin–orbit coupling, zero-point motion or temperature.", "known_errors": "On the cases calculated so far, the main method missed its check against published measurements, most of them taken from abstracts or at second hand: a crystal's lowest limit in shear differed from the stress at an indenter's first pop-in by 38% (1.9 GPa) at the median of 22 crystals, and was the higher in 12, and the order was right in 83% of the pairs whose measurements differ by over 30%. In a sample of cases, a finer k-mesh with less smearing moved most peaks by under 1%, but several metals' by up to 7%. Where a curve pauses, the mesh can also decide whether that pause counts as the first peak, and so change the value severalfold. Single points in a second code, our DFT code, on the same structures gave most peak stresses within 2%, and all over 1 GPa within 6%. A metal's first slope is less certain than its peak. ", "peak_stress_GPa": {"r2SCAN": 18.2, "PBEsol": 16.5, "RPBE": 14.3}, "agreement": "The methods span 3.9 GPa, or 24% of their mean size.", "strain_at_the_peak_percent": {"r2SCAN": 31.5, "PBEsol": 28.0, "RPBE": 28.0}, "how_the_path_ends": {"r2SCAN, PBEsol and RPBE": "The stress passes through a smooth peak."}, "earlier_instability": "In r²SCAN the path becomes unstable at about 13.8% strain and 10.0 GPa, which is 55% of its highest stress, by a soft phonon at q = (0.5, 0.5, 0). Beyond that the crystal would leave this path. It may fail there, or turn into a less symmetric form that carries more, which wasn't followed.", "peak_stress_over_modulus_under_this_load_r2SCAN": 0.333, "unstrained_crystal": {"space_group": "Pm-3m (221)", "conventional_cell_to_which_the_indices_refer": {"r2SCAN": {"a_ang": 2.86}, "PBEsol": {"a_ang": 2.864}, "RPBE": {"a_ang": 2.916}}, "modulus_under_this_load_from_the_elastic_constants_r2SCAN_GPa": 55, "the_same_from_a_parabola_through_the_path's_first_three_points_r2SCAN_GPa": 55, "structure_r2SCAN": {"cell_ang": [[1.651, -2.023, 1.168], [1.651, 2.023, 1.168], [-1.651, 0.0, 2.336]], "atoms_ang": ["Ni 0.000 0.000 0.000", "Al 0.826 0.000 2.336"]}}, "path_r2SCAN": {"columns": ["strain_percent", "stress_GPa", "energy_meV_per_atom", "volume_change_percent", "strain_along_z_percent", "the_Ni–Al_bond_that_stretches_most_ang"], "rows": ["0.0 | 0.0 | 0.0 | 0.0 | 0.0 | 2.477", "1.4 | 0.81 | 0.4 | 0.0 | -0.3 | 2.482", "3.5 | 2.16 | 2.6 | 0.1 | -0.6 | 2.492", "7.0 | 4.64 | 11.4 | 0.2 | -1.1 | 2.512", "10.5 | 7.35 | 27.0 | 0.5 | -1.4 | 2.539", "14.0 | 10.2 | 50.0 | 0.9 | -1.4 | 2.574", "17.5 | 12.9 | 80.6 | 1.4 | -1.1 | 2.618", "21.0 | 15.4 | 118.1 | 2.1 | -0.4 | 2.671", "24.5 | 17.2 | 161.6 | 2.9 | 0.6 | 2.732", "28.0 | 18.1 | 208.9 | 3.8 | 2.0 | 2.799", "31.5 | 18.2 | 257.4 | 4.8 | 3.5 | 2.872", "35.0 | 17.6 | 304.7 | 5.9 | 5.0 | 2.945"]}, "tests_of_stability_r2SCAN": {"columns": ["strain_percent", "lowest_phonon", "stiffness_of_the_softest_long_wave_GPa"], "rows": ["10.5 | 1.92 THz at q = (0.5, 0.5, 0) | 12.8", "14.0 | 0.47i THz at q = (0.5, 0.5, 0) | 7.0", "17.5 | 2.00i THz at q = (0.5, 0.5, 0) | -0.2", "28.0 | 3.62i THz at q = (0.5, 0.5, 0) | -15.9"]}, "path_PBEsol_strain_percent_and_stress_GPa": "0.0 0.0; 1.4 0.74; 3.5 1.98; 7.0 4.32; 10.5 6.96; 14.0 9.6; 17.5 12.1; 21.0 14.2; 24.5 15.8; 28.0 16.5; 31.5 16.4; 35.0 15.6", "path_RPBE_strain_percent_and_stress_GPa": "0.0 0.0; 1.4 0.64; 3.5 1.71; 7.0 3.73; 10.5 5.99; 14.0 8.28; 17.5 10.4; 21.0 12.3; 24.5 13.7; 28.0 14.3; 31.5 14.2; 35.0 13.4", "at_the_highest_stress_r2SCAN": {"space_group": "C2/m (12)", "stresses_xx_yy_zz_yz_xz_xy_GPa_tension_positive": [0.0, 0.0, 0.0, 0.0, 18.2, 0.0], "bonds_in_the_cell_with_their_lengths_unstrained_and_here_ang": ["2 Ni–Al: 2.48 to 2.87", "2 Ni–Ni: 2.86 to 3.12", "2 Al–Al: 2.86 to 3.12", "2 Ni–Al: 2.48 to 2.45", "4 Ni–Al: 2.48 to 2.44", "1 Ni–Ni: 2.86 to 2.58", "1 Al–Al: 2.86 to 2.58"], "structure": {"cell_ang": [[1.999, -2.074, 1.208], [1.999, 2.074, 1.208], [-0.896, 0.0, 2.417]], "atoms_ang": ["Ni 0.000 0.000 0.000", "Al 1.551 0.000 2.417"]}}, "run_times": ["r²SCAN relaxation of the crystal, in VASP (2 atoms): 230 s on 16 vCPUs (AMD EPYC).", "r²SCAN relaxations along the path, in VASP, 2 runs (2 atoms): 1,037 to 1,413 s each on 16 vCPUs (AMD EPYC, Intel Xeon).", "r²SCAN single point at the peak, and a trial of moments, in VASP (2 atoms): 585 s on 16 vCPUs (AMD EPYC).", "r²SCAN phonons and stiffness of the unstrained crystal, in VASP (32 atoms): 2,996 s on 32 vCPUs (AMD EPYC).", "r²SCAN phonons and stiffness of the strained crystal, in VASP, 4 runs (32 atoms): 7,821 to 10,996 s each on 32 vCPUs (AMD EPYC, Intel Xeon).", "PBEsol relaxation of the crystal, in VASP (2 atoms): 21 s on 16 vCPUs (AMD EPYC).", "PBEsol relaxations along the path, in VASP (2 atoms): 889 s on 16 vCPUs (AMD EPYC).", "RPBE relaxation of the crystal, in VASP (2 atoms): 35 s on 16 vCPUs (AMD EPYC).", "RPBE relaxations along the path, in VASP (2 atoms): 913 s on 16 vCPUs (Intel Xeon)."]}